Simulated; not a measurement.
{"property": "segregation of a dopant, solute or vacancy to a planar fault", "host": "MoSi2", "host_structure": "C11b", "fault": "stacking fault on (1 1 0), with a shift of 1/4[1 -1 1]", "guest": "Al on a site of Si", "series": ["Guests on sites of Si at the stacking fault on (1 1 0), with a shift of 1/4[1 -1 1] in C11b MoSi2"], "definition": "A segregation energy is that of the cell with the guest at a site, less that with it at the reference, 12.4 Å from the fault's middle. A negative one means that the fault binds the guest.", "method": "r²SCAN, with plane waves and PAW, in a fixed periodic cell of 132 sites, in which the faults lie 25 Å apart and the guest 9.0 Å from its images. The learned potential PET-MAD, which knows no charge, relaxed 15 starts, with the guest or its neighbours pushed off each site. r²SCAN relaxed every atom, from each ideal site, keeping each start's symmetry. The plane waves faded out smoothly about a cutoff of 450 eV, with Gaussian smearing of 0.2 eV, and energies are taken to zero width. It was relaxed on 3×3×1 k-points, and its energy is on 8×8×2. The DFT code's search for lower electronic states ran on each final structure, on the coarser mesh, and included magnetic ones. PBEsol and RPBE repeated the main sites as single points on r²SCAN's structures, at 300 and 300 eV. The structures were scaled by 0.998 for PBEsol and 1.010 for RPBE, which brings the pure host to that functional's own volume. There is no spin–orbit coupling, and no vibration or temperature. Neighbours are listed out to 3.14 Å, or to 1.22 times the nearest one's distance if that is more.", "known_errors": "These segregation energies haven't been checked against measurements. Wider or longer cells, or denser k-meshes, moved the energies of ten substitutional solutes in nonmagnetic elemental metals by 0.005 eV (5%) on average, and at most by 0.02. Larger cells weren't tried in compounds. A search with three times the starts and no symmetry changed one of 13 cases drawn at random, none of them an interstitial, by over 0.01 eV. That was Ni in TiN, by 0.06, which can leave its site in several directions. A metal's expansion is an estimate, corrected by the finer mesh's stress and a guessed stiffness, and can differ by 0.05 Å from its relaxed structure's.", "segregation_energy_on_the_site_nearest_the_fault's_middle_eV": {"r2SCAN": -0.121, "PBEsol": -0.12, "RPBE": -0.113}, "agreement": "The methods agree on the sign. They span 0.008, or 7% of their mean size.", "sites": [{"height_ang": -1.11, "segregation_energy_eV": {"r2SCAN": -0.121, "PBEsol": -0.12, "RPBE": -0.113}, "r2SCAN": {"without_the_guest": {"neighbours_ang": "1 Si at 2.566, 1 Mo at 2.573, 1 Si at 2.577, 2 Mo at 2.596, 1 Si at 2.603, 1 Mo at 2.606, 2 Si at 2.627, 1 Mo at 2.630", "bader_charge_e": -0.08}, "neighbours_ang": "1 Si at 2.573, 1 Si at 2.585, 1 Si at 2.592, 2 Si at 2.615, 1 Mo at 2.628, 2 Mo at 2.633, 1 Mo at 2.645, 1 Mo at 2.667", "move_off_the_site_ang": 0.01, "bader_charge_e": 1.98, "segregation_on_the_coarser_mesh_eV": -0.125}}, {"height_ang": -3.36, "segregation_energy_eV": {"r2SCAN": -0.03, "PBEsol": -0.033, "RPBE": -0.03}, "r2SCAN": {"without_the_guest": {"neighbours_ang": "1 Si at 2.572, 2 Mo at 2.595, 1 Mo at 2.601, 1 Si at 2.603, 1 Mo at 2.607, 1 Mo at 2.623, 1 Si at 2.624, 1 Si at 2.629, 1 Si at 2.635", "bader_charge_e": -0.08}, "neighbours_ang": "1 Si at 2.568, 1 Si at 2.593, 2 Si at 2.612, 1 Si at 2.625, 1 Mo at 2.635, 1 Mo at 2.648, 3 Mo at 2.655", "move_off_the_site_ang": 0.03, "bader_charge_e": 1.98, "segregation_on_the_coarser_mesh_eV": -0.029}}, {"height_ang": -5.62, "segregation_energy_eV": {"r2SCAN": -0.038}, "r2SCAN": {"without_the_guest": {"neighbours_ang": "1 Si at 2.570, 3 Mo at 2.602, 1 Mo at 2.612, 1 Mo at 2.624, 4 Si at 2.630", "bader_charge_e": -0.07}, "neighbours_ang": "1 Si at 2.569, 4 Si at 2.617, 1 Mo at 2.635, 2 Mo at 2.654, 1 Mo at 2.660, 1 Mo at 2.671", "move_off_the_site_ang": 0.03, "bader_charge_e": 1.96, "segregation_on_the_coarser_mesh_eV": -0.037}}, {"height_ang": -10.15, "segregation_energy_eV": {"r2SCAN": -0.004}, "r2SCAN": {"without_the_guest": {"neighbours_ang": "1 Si at 2.575, 4 Mo at 2.605, 1 Mo at 2.622, 4 Si at 2.628", "bader_charge_e": -0.08}, "neighbours_ang": "1 Si at 2.574, 4 Si at 2.616, 1 Mo at 2.633, 2 Mo at 2.655, 2 Mo at 2.662", "move_off_the_site_ang": 0.02, "bader_charge_e": 1.96, "segregation_on_the_coarser_mesh_eV": -0.004}}, {"height_ang": -12.41, "role": "the reference", "stands_at_eV": 0.0, "r2SCAN": {"without_the_guest": {"neighbours_ang": "1 Si at 2.575, 4 Mo at 2.605, 1 Mo at 2.622, 4 Si at 2.628", "bader_charge_e": -0.08}, "neighbours_ang": "1 Si at 2.574, 4 Si at 2.616, 1 Mo at 2.633, 2 Mo at 2.656, 2 Mo at 2.663", "move_off_the_site_ang": 0.02, "bader_charge_e": 1.96}}], "relaxation_volume_at_the_reference_from_the_cell's_pressure_r2SCAN_ang3": 2.2, "clean_fault_r2SCAN": {"energy_mJ_per_m2": 323, "expansion_along_the_normal_ang": -0.08, "volume_for_each_site_ang3": 13.32}, "perfect_crystal_r2SCAN": {"space_group": "I4/mmm (139)", "unstrained_cell_to_which_the_indices_refer": {"a_ang": 3.202, "b_ang": 3.202, "c_ang": 7.818, "alpha": 90.0, "beta": 90.0, "gamma": 90.0}, "bulk_modulus_at_fixed_shape_and_sites_GPa": 222}, "structures_r2SCAN": {"about": "The atoms are those nearest the guest, in Å from it, with z along the fault's normal.", "cell_ang": [[9.035, 0.0, 0.0], [4.496, 7.837, 0.0], [-2.259, 0.0, 24.824]], "at_a_height_of_-1.11_ang": ["Al 0.000 0.000 0.000", "Si -0.028 -1.293 2.224", "Si 2.236 -1.298 0.014", "Si 1.137 0.664 -2.233", "Si -0.035 2.612 0.020", "Si -2.276 -1.292 0.007", "Mo -0.021 1.332 2.265", "Mo -1.164 -0.660 -2.268", "Mo 2.274 1.329 0.011", "Mo -0.006 -2.645 0.025", "Mo -2.312 1.330 0.015", "Si 1.092 -1.949 -2.219", "Si 2.244 0.004 2.213", "Si -2.246 0.003 2.215", "Si -1.163 1.947 -2.222", "Si 2.219 2.628 2.230", "Mo 3.378 -0.655 -2.237", "Si -1.120 -3.260 -2.235", "Mo 1.102 3.273 -2.232", "Mo 2.260 -2.610 2.237", "Mo -2.273 -2.605 2.232", "Si -3.396 0.664 -2.240", "Si -2.297 2.628 2.235", "Si 3.354 1.959 -2.237", "Si -0.031 -0.004 -4.500", "Si 2.252 3.915 0.014", "Si -4.516 0.000 0.014", "Si -2.268 3.915 0.016", "Si -3.415 -1.962 -2.240", "Mo 1.114 -0.646 4.477"], "at_the_reference": ["Al 0.000 0.000 0.000", "Si -2.228 -1.290 0.000", "Si 1.139 0.659 2.261", "Si 1.139 0.660 -2.261", "Si 0.008 2.616 0.000", "Si 2.273 -1.296 0.000", "Mo 2.278 1.319 0.000", "Mo -0.001 -2.656 0.000", "Mo -2.304 1.321 0.000", "Mo -1.155 -0.669 2.304", "Mo -1.155 -0.668 -2.304", "Si 1.104 -1.959 -2.248", "Si -1.150 1.932 2.248", "Si -1.150 1.933 -2.248", "Si 1.104 -1.960 2.248", "Si -1.116 -3.265 2.265", "Si -1.116 -3.264 -2.265", "Si -3.387 0.656 2.265", "Si -3.387 0.657 -2.265", "Mo 1.113 3.265 2.275", "Mo 1.113 3.266 -2.275", "Mo 3.386 -0.660 2.275", "Mo 3.386 -0.659 -2.275", "Si 3.367 1.949 2.264", "Si 3.367 1.950 -2.264", "Si 2.231 3.911 0.000", "Si 4.502 -0.011 0.000", "Si -0.020 -0.012 4.530", "Si -0.021 -0.011 -4.530", "Si -3.403 -1.970 -2.264"]}, "run_times": ["r²SCAN relaxation of the perfect crystal, in the DFT code (3 atoms): 56 s on 8 vCPUs (AMD EPYC).", "a search of a boundary's structures on the learned potential PET-MAD (33 atoms): 34 s on 16 vCPUs (Intel Xeon).", "r²SCAN relaxation of a fault, with single points of it and of the perfect crystal, in the DFT code (33 atoms): 749 s on 16 vCPUs (AMD EPYC).", "a search of a guest's sites and forms on the learned potential PET-MAD (132 atoms): 44 s on 16 vCPUs (AMD EPYC).", "r²SCAN runs of the wide cell without a guest, in the DFT code, 2 runs (132 atoms): 118 to 306 s each on 16 vCPUs (AMD EPYC).", "r²SCAN relaxation and single point of a guest at one site, in the DFT code, 5 runs (132 atoms): 1,417 to 2,996 s each on 16 vCPUs (AMD EPYC, Intel Xeon).", "PBEsol search for the perfect crystal's volume, in the DFT code (3 atoms): 12 s on 8 vCPUs (AMD EPYC).", "PBEsol single points on r²SCAN's structures, in the DFT code, 3 runs (132 atoms): 310 to 921 s each on 16 vCPUs (AMD EPYC 9755, Intel Xeon).", "RPBE search for the perfect crystal's volume, in the DFT code (3 atoms): 15 s on 8 vCPUs (AMD EPYC).", "RPBE single points on r²SCAN's structures, in the DFT code, 3 runs (132 atoms): 393 to 416 s each on 16 vCPUs (AMD EPYC 9755, Intel Xeon 6975P-C)."]}